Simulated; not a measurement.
{"formula": "Sc3Au4Sn4", "space_group": "Immm", "property": "orbital make-up of the electronic states", "method": {"name": "r²SCAN, with Löwdin's projections of the states", "program": "our DFT code", "known_error": "In our tests on 61 crystals, our DFT code and VASP agreed within 0.05 eV on a centre and 1 point on a share nine times in ten, but another choice of orbitals often changes a share by 10 to 60% of itself, and typically moves a centre by 0.1 eV, or by 0.3 for an early metal's d and 0.7 for a metal's p."}, "notes": ["Our DFT code projects the states on free atoms' orbitals, made orthogonal by Löwdin's method, and our own script averages over energy, so counts and shares are approximate.", "A shell's centre is the mean energy of the middle 80% of its filled states, over all its element's atoms, and its marks are the means around their 10% and 90% points. Its count includes its share of the bonds, so a formally empty shell has one too.", "Energies are from the Fermi level, and states are counted down to −12 eV, or −17 for Sc 3d, Sn 5s and Sn 5p. A shell may have gaps between its marks, so its centre is a mean and needn't be a level. Weight in a distant band can pull a mark far out, and the centre too.", "Densities of states are of both spins, and are converged to about 5%, except beside narrow peaks and in dips. Those at the Fermi level are averaged over about 0.1 eV, so beside a steep edge they take in its tail.", "The rest of the states lies in shells that aren't named, such as most elements' outer s, or in no orbital, as between the atoms. Most metals' empty p shells aren't projected on, so their neighbours' counts and shares take in part of that weight.", "The d shell of Sc is wide enough to take in part of the neighbours' states, so its weight in the filled states and at the Fermi level can be too high.", "These states are calculated without spin–orbit coupling, which would split Au 5d and Sn 5p."], "structure": {"cell": {"a": 4.358, "b": 7.109, "c": 15.419}, "sites": [["Sc", "2a", 0, 0, 0], ["Sc", "4j", 0.5, 0, 0.3734], ["Au", "8l", 0, 0.2902, 0.333], ["Sn", "4h", 0, 0.2, 0.5], ["Sn", "4i", 0, 0, 0.2155]], "relaxed_in": "r²SCAN", "starting_structure": "a guess, made by putting other elements into a known structure and scaling its cell"}, "values": {"filled_shells": {"Sc 3d": {"electrons_per_atom": 1.8, "centre_eV": -1.93, "lower_mark_eV": -6.1, "upper_mark_eV": -0.3}, "Au 5d": {"electrons_per_atom": 9.6, "centre_eV": -5.42, "lower_mark_eV": -6.5, "upper_mark_eV": -3.9}, "Sn 5s": {"electrons_per_atom": 1.5, "centre_eV": -8.18, "lower_mark_eV": -10.2, "upper_mark_eV": -2.9}, "Sn 5p": {"electrons_per_atom": 3.2, "centre_eV": -3.43, "lower_mark_eV": -6.9, "upper_mark_eV": -1.0}}, "states_at_the_fermi_level_per_eV_per_atom": 0.29, "mean_states_per_eV_per_atom_in_ranges_from_the_fermi_level": {"−1.5 to 0 eV": 0.45, "−0.3 to 0 eV": 0.26, "0 to 0.3 eV": 0.41, "0 to 1.5 eV": 0.7}, "shares_at_the_fermi_level_percent": {"Sc 3d": 57, "Sn 5p": 20, "Au 5d": 7, "Sn 5s": 3, "the rest": 13}, "states_at_the_fermi_level_per_eV_per_atom_of_its_element": {"Sc 3d": 0.61, "Au 5d": 0.059, "Sn 5s": 0.021, "Sn 5p": 0.16}}, "ground_state": {"method": "r²SCAN", "program": "our DFT code", "energy_above_hull_meV_per_atom": 234, "magnetic_order": "none"}, "notes_on_the_results": {"notes": ["Within 1.5 eV of the Fermi level the density of states, per eV and atom and averaged over about 0.1 eV, is highest (1.23) at +1.45 eV. Within 1.5 eV of the Fermi level it is lowest (0.26) at −0.15 eV."]}, "run_times": {"this_property": ["Our DFT code, r²SCAN single point with density of states (11 atoms, 9×9×9 k-mesh, 16×16×16 k-mesh for the density of states): 87 s on 16 vCPUs (AMD EPYC)."]}}